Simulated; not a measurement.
{"reaction": "MoOCl4 + SiH4 → Mo(SiH3)(OH)Cl4", "what": "Addition in the gas: the H–SiH3 bond of SiH4 adds across Mo=O, with SiH3 going to Mo.", "about": "One reaction of two uncharged molecules in the gas. The first is a precursor for atomic layer or chemical vapour deposition, a fragment of one or the product of its earlier exchanges, and the other a co-reactant, etchant, by-product or radical that it may meet. Such reactions run where doses overlap, and are only analogues of those on a surface. The reaction was listed by rule, so the same pair may react faster in another way, and its molecules may never have been made. Each is taken as a monomer, though some, such as BH3 and many of Al's, dimerise. Formulas show which atoms are joined, and no multiple bonds.", "method": {"program": "PySCF 2.15.1, in Gaussian basis sets with density fitting. Elements beyond Kr have scalar-relativistic core potentials, and lighter ones no relativity.", "search": "The learned potential OrbMol-v2 searched each molecule's shapes, conformers and spins. It sought the path from random guesses with the bonds half made, and by drawing the free molecules together, and followed each saddle down on both sides. Isomers of one complex are taken to interconvert freely.", "structures": "The lowest few forms of each molecule and the lowest path's saddles were relaxed in ωB97X-D3(BJ), in def2-TZVP with def2-SVP on C and H. So were that path's intermediates, and the reactants' complex and the deepest one where the potential binds them by over 34 kJ/mol, in one whole spin. That functional also gave the harmonic vibrations (by finite differences), the dipoles, the Mayer bond orders and the Hirshfeld charges, whose free atoms are spherical, spin-restricted Hartree–Fock ones."}, "no_result": "No minimum was found in which Mo(SiH3)(OH)Cl4 stays as it's written. In ωB97X-D3(BJ) the lowest of its 2 starts relaxed to a form in which a new Cl–Si bond has formed and a ligand has left the Mo. So no path was sought.", "run_times": ["search over shapes, conformers and spins, with the learned potential OrbMol-v2, 3 runs (5 to 11 atoms): 13 to 50 s each on 4 vCPUs (AMD EPYC, Intel Xeon).", "ωB97X-D3(BJ) relaxations and vibrations, and single points in four functionals, in PySCF, 2 runs (6 to 11 atoms): 326 to 1,062 s each on 8 vCPUs (AMD EPYC).", "ωB97X-D3(BJ) relaxations and vibrations, and single points in four functionals, in PySCF (5 atoms): 24 s on 4 vCPUs (AMD EPYC)."]}